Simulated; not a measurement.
{"property": "ideal tensile strength", "host": "BAs", "host_structure": "zinc-blende", "load": "tension along [1 1 1]", "hydrostatic_pressure_GPa": -2, "series": ["The ideal strength of zinc-blende BAs in tension along [1 1 1], by pressure"], "definition": "The crystal is stretched along [1 1 1], which is z, with its atoms and the other five stresses relaxed. The x axis is along [1 -1 0]. The pressure, which is negative in tension, is applied first and kept. Strains are from that state, and stresses are beyond it. The ideal strength is the first peak of the true stress against the engineering strain, along a path that keeps the cell's periodicity and the symmetry that the load leaves. It is an upper bound for a crystal with no defects, and real ones usually fail far below it.", "method": "r²SCAN, PBEsol and RPBE each relaxed the crystal and followed its own path, in VASP 6.6.1 (a patched build), in a cell of 2 atoms with 10,648 k-points and Gaussian smearing of 0.1 eV. All values are from plane waves to 600 eV and the PAW datasets B_GW and As_d. Stresses were corrected for the basis's Pulay stress. An optimiser of ours relaxed whatever the load's symmetry leaves free, until what was left should change the stress by about 1% or 0.02 GPa, though a point, even the peak, can be some 6% high where the crystal is about to give way. The highest point was then nudged, within that symmetry, and relaxed again more tightly. A fall of under 2% or 0.03 GPa isn't counted as a peak. The peak is the highest calculated point, so its strain can be off by half a step, and its stress can be about 2% low. HSE06 is a single point at r²SCAN's peak, on 216 k-points. Its stress is the slope of its energy along that path, with r²SCAN's change to the finer mesh added, so it only estimates its own peak. The runs had no spin. r²SCAN's path was tested near its highest stress, and further back if it was unstable there. The test took the phonons by finite displacements (Phonopy), at the 16 wavevectors of a supercell of 32 atoms with 108 k-points, and long waves in every direction from the elastic constants under that stress. It misses instabilities at other wavevectors, and any that has healed by that strain. Wavevectors are in the conventional cell's reciprocal vectors. Gaps are those on the k-mesh. There is no spin–orbit coupling, zero-point motion or temperature.", "known_errors": "Values of this sort haven't been checked against measurements. In a sample of cases, a finer k-mesh with less smearing moved most peaks by under 1%, but several metals' by up to 7%. Where a curve pauses, the mesh can also decide whether that pause counts as the first peak, and so change the value severalfold. Single points in a second code, our DFT code, on the same structures gave most peak stresses within 2%, and all over 1 GPa within 6%. Where PBEsol's peak was estimated in the same way as HSE06's, as a test, it missed that functional's own by 1% at the median, but by over 10% in a few cases.", "peak_stress_GPa": {"r2SCAN": 26.0, "PBEsol": 27.0, "RPBE": 22.5, "HSE06": 28.5}, "agreement": "The methods span 6 GPa, or 23% of their mean size.", "strain_at_the_peak_percent": {"r2SCAN": 14.1, "PBEsol": 15.0, "RPBE": 13.8}, "how_the_path_ends": {"r2SCAN, PBEsol and RPBE": "The stress passes through a smooth peak."}, "earlier_instability": "In r²SCAN no tested phonon or long wave is clearly unstable at a strain of 12.5%, where the stress is 98% of its highest.", "unstrained_crystal": {"space_group": "F-43m (216)", "conventional_cell_to_which_the_indices_refer": {"r2SCAN": {"a_ang": 4.81}, "PBEsol": {"a_ang": 4.79}, "RPBE": {"a_ang": 4.866}}, "structure_r2SCAN": {"cell_ang": [[-1.7, -0.982, 2.777], [1.7, -0.982, 2.777], [0.0, 1.963, 2.777]], "atoms_ang": ["B 0.000 0.000 0.000", "As 0.000 0.000 2.083"]}}, "path_r2SCAN": {"columns": ["strain_percent", "stress_GPa", "enthalpy_meV_per_atom", "volume_change_percent", "strain_along_x_percent", "strain_along_y_percent", "the_B–As_bond_that_stretches_most_ang", "gap_eV"], "rows": ["0.0 | -0.02 | 0.0 | 0.0 | 0.0 | 0.0 | 2.083 | 1.38", "1.0 | 3.21 | 1.4 | 0.8 | -0.1 | -0.1 | 2.099 | 1.36", "2.5 | 7.69 | 8.5 | 2.1 | -0.2 | -0.2 | 2.126 | 1.32", "5.0 | 14.2 | 32.4 | 4.3 | -0.3 | -0.3 | 2.174 | 1.25", "7.5 | 19.5 | 69.0 | 6.6 | -0.4 | -0.4 | 2.229 | 1.17", "10.0 | 23.3 | 115.3 | 9.0 | -0.5 | -0.5 | 2.29 | 1.12", "12.5 | 25.6 | 168.1 | 11.3 | -0.5 | -0.5 | 2.361 | 0.83", "14.1 | 26.0 | 203.1 | 12.8 | -0.5 | -0.5 | 2.412 | 0.61", "15.0 | 25.9 | 223.6 | 13.8 | -0.5 | -0.5 | 2.442 | 0.52", "16.2 | 25.1 | 250.8 | 14.9 | -0.6 | -0.6 | 2.491 | 0.52", "17.5 | 23.3 | 276.5 | 16.1 | -0.6 | -0.6 | 2.548 | 0.68"]}, "tests_of_stability_r2SCAN": {"columns": ["strain_percent", "lowest_phonon", "stiffness_of_the_softest_long_wave_GPa"], "rows": ["12.5 | 4.40 THz at q = (0.5, 0.5, 0) | 51.0"]}, "path_PBEsol_strain_percent_and_stress_GPa": "0.0 0.01; 1.0 3.14; 2.5 7.54; 5.0 14.1; 7.5 19.4; 10.0 23.5; 12.5 26.1; 15.0 27.0; 16.2 26.7; 17.5 25.5", "path_RPBE_strain_percent_and_stress_GPa": "0.0 0.0; 1.0 2.87; 2.5 6.85; 5.0 12.6; 7.5 17.2; 10.0 20.5; 12.5 22.3; 13.8 22.5; 15.0 22.4; 15.6 21.8; 16.2 21.3; 17.5 19.4", "at_the_highest_stress_r2SCAN": {"space_group": "R3m (160)", "stresses_xx_yy_zz_yz_xz_xy_GPa_tension_positive": [0.0, 0.0, 26.0, 0.0, 0.0, 0.0], "bonds_in_the_cell_with_their_lengths_unstrained_and_here_ang": ["1 B–As: 2.08 to 2.41", "3 B–As: 2.08 to 2.09"], "structure": {"cell_ang": [[-1.691, -0.976, 3.168], [1.691, -0.976, 3.168], [0.0, 1.953, 3.168]], "atoms_ang": ["B 0.000 0.000 -0.018", "As 0.000 0.000 2.394"]}}, "gaps_there_on_HSE06's_mesh_eV": {"HSE06": 1.16, "r2SCAN": 0.61}, "run_times": ["r²SCAN relaxation of the crystal, in VASP, 2 runs (2 atoms): 60 to 215 s each on 16 vCPUs (AMD EPYC).", "r²SCAN relaxations along the path, in VASP (2 atoms): 1,203 s on 16 vCPUs (AMD EPYC).", "HSE06 single point at the peak, in VASP (2 atoms): 118 s on 32 vCPUs (Intel Xeon).", "r²SCAN single point at the peak, in VASP (2 atoms): 10 s on 16 vCPUs (AMD EPYC).", "r²SCAN phonons and stiffness of the unstrained crystal, in VASP (32 atoms): 1,911 s on 32 vCPUs (AMD EPYC).", "r²SCAN phonons and stiffness of the strained crystal, in VASP (32 atoms): 3,049 s on 32 vCPUs (Intel Xeon).", "PBEsol relaxation of the crystal, in VASP (2 atoms): 19 s on 16 vCPUs (AMD EPYC).", "PBEsol relaxations along the path, in VASP (2 atoms): 399 s on 16 vCPUs (AMD EPYC).", "RPBE relaxation of the crystal, in VASP (2 atoms): 30 s on 16 vCPUs (Intel Xeon).", "RPBE relaxations along the path, in VASP (2 atoms): 473 s on 16 vCPUs (Intel Xeon)."]}